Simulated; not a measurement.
{"material": "P-3m1 SrMg₂Sb₂(10-11) on Pna2₁ BeSiN₂(100)", "family": "junctions of semiconductors and insulators", "design": {"substrate": "BeSiN2", "film": "SrMg2Sb2", "fit": 1}, "method": "One abrupt interface between two stoichiometric slabs in vacuum, at 0 K, with the film strained to the substrate. Indices are on the axes of each space group's standard setting. Each crystal was relaxed beforehand in r²SCAN+rVV10 in VASP. The learned potential PET-MAD ranked its faces and endings, and with D3 chose the arrangement, and but for magnetic metals and some other magnets set the film's thinning and inner displacements and each slab's far face, which DFT holds as they are. r²SCAN+rVV10 in our DFT code (PAW, 480 eV, dipole correction) relaxed up to 6 Å on each side of the interface, and the same atoms of each slab alone, for up to three pairs of endings. The values are those of the pair with the highest work of separation less the cost of its two cuts, which is the potential's less what the bare slabs gain in DFT. Band edges are those of the unstrained bulk crystals in HSE06, plus any spin–orbit shift from r²SCAN in VASP, lined up by the atoms' potentials in each slab's middle, and followed to the interface along any field there.", "check_against_measurements": {"summary": "The valence offsets were compared with published measurements on 103 pairs, whatever face was measured, and the conduction offsets on 40, many of them derived from measured gaps. They were 0.91 and 0.93 eV off (root mean square). Half of the valence offsets were within 0.38 eV, but 19 missed by over 1 eV, and the worst by 3.9 eV. Sorted afterwards, those with a face that is said to be made neutral by a partly filled plane, or with a warning of a field, did no better than predicting no change, and those with a gap of over 6 eV were about 1.2 eV off. The work and the dipole are unchecked. About a fifth of the library was added after this comparison: most of its magnets, ordered alloys and semimetals, every crystal of over 24 atoms, and those with Pr, Nd or a noble gas.", "properties": {"valence offset": {"bar": "missed, with a mean error in a change of 0.92 eV, against a bar of 0.35 and 1.76 for predicting no change", "least_change_taken_as_resolved": "0.95 eV"}, "conduction offset": {"bar": "missed, with a mean error in a change of 0.70 eV, against a bar of 0.35 and 1.42 for predicting no change", "least_change_taken_as_resolved": "0.95 eV"}}}, "warnings": ["Nothing tests how far the two crystals would react in time, or whether this interface could be grown. Other faces, endings or oxygen contents can give very different values."], "caution": "Some of these results are doubtful; see the notes after them.", "substrate": {"formula": "BeSiN2", "space_group": "Pna2_1", "lattice_lengths_A": [4.969, 5.739, 4.672], "face": "(100)", "cells_in_the_ending": 1, "outer_planes_before_relaxing": "BeSiN₂, BeSiN₂ at 0.8 Å, BeSiN₂ at 2.5 Å", "on_the_relaxed_bare_face": "each element's outermost atom lies at a depth of 0.0 Å for N, 0.2 Å for Be and 0.2 Å for Si", "hse06_gap_eV": 6.5, "r2scan_rvv10_gap_without_spin_orbit_coupling_eV": 5.76, "spin_orbit_coupling_included": false, "bare_ionisation_energy_eV": 7.56, "bare_electron_affinity_eV": 1.06}, "film": {"formula": "SrMg2Sb2", "space_group": "P-3m1", "lattice_lengths_A": [4.714, 4.714, 7.824], "face": "(10-11)", "cells_in_the_ending": 1, "outer_planes_before_relaxing": "Mg, SrSb at 0.9 Å, Sb at 1.3 Å, Mg at 2.1 Å", "on_the_relaxed_bare_face": "each element's outermost atom lies at a depth of 0.0 Å for Mg, 0.4 Å for Sb and 0.8 Å for Sr", "note": "The lattice lengths are the unstrained crystal's, and the bare levels the strained film's.", "hse06_gap_eV": 1.29, "r2scan_rvv10_gap_without_spin_orbit_coupling_eV": 1.3, "spin_orbit_coupling_included": true, "bare_ionisation_energy_eV": 3.8, "bare_electron_affinity_eV": 2.51}, "fit": "2 cells of SrMg₂Sb₂(10-11) on 3 of BeSiN₂(100), with [1-210] along [001], in 80.4 Å² and 238 atoms; the film is strained by −0.9% and −2.5% in the plane and +0.8% along its normal", "values": {"valence_offset_eV": 2.57, "conduction_offset_eV": -2.64, "work_of_separation_J_per_m2": 1.3, "shortest_distance_across_A": 1.99, "interface_dipole_eV": -1.19, "alignment": "straddling (type I), with the lower conduction edge in SrMg₂Sb₂ and the higher valence edge in SrMg₂Sb₂"}, "standard_errors": {}, "definitions": {"valence_offset_eV": "The film's valence edge less the substrate's.", "conduction_offset_eV": "The film's conduction edge less the substrate's.", "work_of_separation_J_per_m2": "The energy to part the interface into two relaxed slabs, with the film still strained.", "shortest_distance_across_A": "The shortest distance between an atom of the substrate and one of the film.", "interface_dipole_eV": "How far joining raises the film's levels against the substrate's, from where a common vacuum level puts them."}, "search": ["the learned potential PET-MAD, with D3's dispersion, relaxed 32 placings, and has a work of separation of 1.38 J/m² for this one", "BeSiN₂ ends, before relaxing and in one cell of its face, in BeSiN₂, BeSiN₂ at 0.8 Å, BeSiN₂ at 2.5 Å", "SrMg₂Sb₂ ends, before relaxing and in one cell of its face, in Mg, SrSb at 0.9 Å, Sb at 1.3 Å, Mg at 2.1 Å"], "other_endings": [], "bonding": "shortest distance across 1.99 Å (Mg–N, the film's atom first); contacts within 1.17 times their covalent radii and 0.7 Å of both atoms' shortest: Mg–N 3.7 per nm² at 1.99–2.17 Å, Mg–Be 2.5 per nm² at 2.37–2.66 Å, Sr–N 2.5 per nm² at 2.46–2.80 Å, Sb–Si 2.5 per nm² at 2.63–2.77 Å, Sr–Si 1.2 per nm² at 3.16 Å", "structure": {"cell_A": [[4.672, 0.0, 0.0], [0.0, 17.216, 0.0], [0.0, 0.0, 56.0]], "symbols": "N Si Be N N Be Si N Si N Be N N Be Si N Si N Be N N Be Si N N Si Be N N Be Si N Si N Be N N Be Si N Si N Be N N Be Si N Si N Be N N Be Si N N Si Be N N Be Si N Si N Be N N Be Si N Si N Be N N Be Si N N Si Be N N Be Si N Si N Be N N Be Si N Si N Be N N Be Si N Si N Be N N Be Si N N Si Be N N Be Si N Si N Be N N Be Si N Si N Be N N Be Si N N Si Be N N Be Si N Si N Be N N Be Si N Si N Be N N Be Si N Si N Be N N Be Si N Mg Sb Sr Sb Mg Mg Sb Sr Sb Mg Mg Sb Sr Sb Mg Mg Sb Sr Sb Mg Mg Sb Sr Sb Mg Mg Sb Sr Sb Mg Mg Sb Sr Sb Mg Mg Sb Sr Sb Mg Mg Sb Sr Sb Mg Mg Sb Sr Sb Mg Mg Sb Sr Sb Mg Mg Sb Sr Sb Mg Mg Sb Sr Sb Mg Mg Sb Sr Sb Mg", "substrate_atoms": 168, "positions_from_the_learned_potential_A": [[0.63, 5.06, 7.48], [2.22, 2.17, 7.71], [2.17, 5.04, 7.7], [0.6, 2.18, 7.5], [2.96, 3.61, 8.14], [0.02, 0.68, 8.12], [0.05, 3.68, 8.18], [2.93, 0.73, 8.27], [2.33, 0.71, 9.96], [0.56, 3.6, 9.91], [2.3, 3.6, 10.02], [0.61, 0.72, 9.99], [2.94, 5.03, 10.73], [0.01, 2.16, 10.73], [0.02, 5.02, 10.75], [2.91, 2.14, 10.75], [2.34, 2.15, 12.4], [0.56, 5.0, 12.4], [2.34, 5.02, 12.41], [0.59, 2.17, 12.43], [2.93, 3.57, 13.21], [0.0, 0.72, 13.23], [0.0, 3.59, 13.24], [2.9, 0.74, 13.24], [0.56, 3.6, 14.88], [2.34, 0.72, 14.88], [2.34, 3.59, 14.89], [0.59, 0.7, 14.91], [2.93, 5.04, 15.7], [0.0, 2.15, 15.72], [0.0, 5.02, 15.73], [2.9, 2.13, 15.73], [2.34, 2.15, 17.37], [0.56, 5.0, 17.37], [2.34, 5.02, 17.38], [0.59, 2.17, 17.4], [2.93, 3.57, 18.18], [0.0, 0.72, 18.2], [0.0, 3.59, 18.21], [2.9, 0.74, 18.21], [2.36, 0.74, 19.85], [0.59, 3.58, 19.85], [2.36, 3.58, 19.87], [0.61, 0.71, 19.93], [2.96, 5.03, 20.64], [4.67, 2.16, 20.64], [0.02, 5.01, 20.64], [2.92, 2.13, 20.73], [2.44, 2.11, 22.44], [0.65, 5.05, 22.27], [2.42, 5.06, 22.37], [0.69, 2.19, 22.53], [3.06, 3.57, 23.16], [4.59, 0.72, 22.92], [0.09, 3.69, 23.16], [3.0, 0.67, 23.18], [0.63, 10.8, 7.48], [2.22, 7.91, 7.71], [2.17, 10.78, 7.7], [0.6, 7.92, 7.5], [2.96, 9.35, 8.14], [0.02, 6.42, 8.12], [0.05, 9.42, 8.18], [2.93, 6.47, 8.27], [2.33, 6.45, 9.96], [0.56, 9.34, 9.91], [2.3, 9.34, 10.02], [0.61, 6.45, 9.99], [2.94, 10.77, 10.73], [0.01, 7.9, 10.73], [0.02, 10.76, 10.75], [2.91, 7.88, 10.75], [2.34, 7.89, 12.4], [0.56, 10.74, 12.4], [2.34, 10.76, 12.41], [0.59, 7.91, 12.43], [2.93, 9.31, 13.21], [0.0, 6.46, 13.23], [0.0, 9.33, 13.24], [2.9, 6.47, 13.24], [0.56, 9.34, 14.88], [2.34, 6.46, 14.88], [2.34, 9.33, 14.89], [0.59, 6.44, 14.91], [2.93, 10.78, 15.7], [0.0, 7.89, 15.72], [0.0, 10.76, 15.73], [2.9, 7.87, 15.73], [2.34, 7.89, 17.37], [0.56, 10.74, 17.37], [2.34, 10.76, 17.38], [0.59, 7.91, 17.4], [2.93, 9.31, 18.18], [0.0, 6.46, 18.2], [0.0, 9.33, 18.21], [2.9, 6.47, 18.21], [2.35, 6.46, 19.84], [0.56, 9.34, 19.86], [2.34, 9.32, 19.86], [0.6, 6.44, 19.88], [2.91, 10.78, 20.63], [4.65, 7.91, 20.63], [4.65, 10.74, 20.69], [2.89, 7.88, 20.67], [2.35, 7.9, 22.36], [0.53, 10.76, 22.39], [2.32, 10.79, 22.34], [0.6, 7.93, 22.42], [2.87, 9.36, 23.05], [4.59, 6.49, 22.74], [4.55, 9.33, 23.19], [3.01, 6.48, 23.06], [0.63, 16.54, 7.48], [2.22, 13.65, 7.71], [2.17, 16.52, 7.7], [0.6, 13.65, 7.5], [2.96, 15.09, 8.14], [0.02, 12.16, 8.12], [0.05, 15.16, 8.18], [2.93, 12.21, 8.27], [2.33, 12.19, 9.96], [0.56, 15.08, 9.91], [2.3, 15.08, 10.02], [0.61, 12.19, 9.99], [2.94, 16.51, 10.73], [0.01, 13.64, 10.73], [0.02, 16.5, 10.75], [2.91, 13.62, 10.75], [2.34, 13.63, 12.4], [0.56, 16.48, 12.4], [2.34, 16.5, 12.41], [0.59, 13.65, 12.43], [2.93, 15.05, 13.21], [0.0, 12.2, 13.23], [0.0, 15.06, 13.24], [2.9, 12.21, 13.24], [0.56, 15.08, 14.88], [2.34, 12.2, 14.88], [2.34, 15.07, 14.89], [0.59, 12.18, 14.91], [2.93, 16.52, 15.7], [0.0, 13.63, 15.72], [0.0, 16.5, 15.73], [2.9, 13.61, 15.73], [2.34, 13.63, 17.37], [0.56, 16.48, 17.37], [2.34, 16.5, 17.38], [0.59, 13.65, 17.4], [2.93, 15.05, 18.18], [0.0, 12.2, 18.2], [0.0, 15.06, 18.21], [2.9, 12.21, 18.21], [2.33, 12.2, 19.84], [0.57, 15.08, 19.85], [2.34, 15.05, 19.84], [0.58, 12.17, 19.9], [2.95, 16.52, 20.61], [4.64, 13.63, 20.64], [0.01, 16.48, 20.69], [2.87, 13.62, 20.68], [2.3, 13.6, 22.35], [0.59, 16.46, 22.39], [2.38, 16.51, 22.21], [0.55, 13.63, 22.35], [2.88, 15.09, 23.03], [4.45, 12.21, 22.82], [4.58, 15.0, 23.2], [2.88, 12.21, 23.12], [3.78, 5.14, 48.52], [1.44, 6.56, 48.12], [3.78, 8.91, 47.75], [1.44, 11.19, 47.55], [1.44, 3.96, 46.67], [1.44, 6.96, 45.25], [3.77, 8.4, 44.44], [1.43, 10.75, 44.16], [1.43, 4.47, 43.87], [3.77, 5.89, 43.06], [3.77, 8.83, 41.59], [1.43, 10.25, 40.79], [1.43, 3.98, 40.5], [3.77, 6.31, 40.22], [1.43, 7.73, 39.42], [1.43, 10.67, 37.94], [1.43, 3.48, 37.14], [3.77, 5.82, 36.85], [1.43, 8.15, 36.57], [3.77, 9.57, 35.77], [1.43, 3.9, 34.3], [3.77, 5.33, 33.49], [1.43, 7.66, 33.21], [3.77, 9.99, 32.92], [3.77, 2.81, 32.12], [3.77, 5.74, 30.65], [1.43, 7.17, 29.84], [3.86, 9.59, 29.5], [3.64, 3.24, 29.32], [1.28, 4.55, 28.45], [1.58, 7.76, 27.09], [4.2, 9.09, 25.94], [3.28, 2.62, 25.72], [0.86, 4.94, 25.63], [3.22, 6.4, 25.03], [1.44, 13.75, 48.52], [3.78, 15.17, 48.12], [1.44, 0.3, 47.75], [3.78, 2.58, 47.55], [3.78, 12.56, 46.67], [3.77, 15.57, 45.25], [1.43, 17.01, 44.44], [3.77, 2.15, 44.16], [3.77, 13.07, 43.87], [1.43, 14.5, 43.06], [1.43, 0.22, 41.59], [3.77, 1.64, 40.79], [3.77, 12.59, 40.5], [1.43, 14.92, 40.22], [3.77, 16.34, 39.42], [3.77, 2.06, 37.94], [3.77, 12.09, 37.14], [1.43, 14.43, 36.85], [3.77, 16.76, 36.57], [1.43, 0.96, 35.77], [3.77, 12.51, 34.3], [1.43, 13.93, 33.49], [3.77, 16.27, 33.21], [1.43, 1.38, 32.92], [1.43, 11.41, 32.12], [1.43, 14.35, 30.65], [3.77, 15.78, 29.84], [1.37, 0.93, 29.68], [1.54, 11.9, 29.14], [3.9, 13.35, 28.36], [3.52, 16.35, 27.2], [1.09, 0.62, 26.53], [2.11, 11.56, 25.35], [0.24, 14.31, 25.71], [2.26, 16.41, 24.52]], "relaxed_positions_A": [[0.63, 5.06, 7.48], [2.22, 2.17, 7.71], [2.17, 5.04, 7.7], [0.6, 2.18, 7.5], [2.96, 3.61, 8.14], [0.02, 0.68, 8.12], [0.05, 3.68, 8.18], [2.93, 0.73, 8.27], [2.33, 0.71, 9.96], [0.56, 3.6, 9.91], [2.3, 3.6, 10.02], [0.61, 0.72, 9.99], [2.94, 5.03, 10.73], [0.01, 2.16, 10.73], [0.02, 5.02, 10.75], [2.91, 2.14, 10.75], [2.34, 2.15, 12.4], [0.56, 5.0, 12.4], [2.34, 5.02, 12.41], [0.59, 2.17, 12.43], [2.93, 3.57, 13.21], [0.0, 0.72, 13.23], [0.0, 3.59, 13.24], [2.9, 0.74, 13.24], [0.56, 3.6, 14.88], [2.34, 0.72, 14.88], [2.34, 3.59, 14.89], [0.59, 0.7, 14.91], [2.93, 5.04, 15.7], [0.0, 2.15, 15.72], [0.0, 5.02, 15.73], [2.9, 2.13, 15.73], [2.34, 2.15, 17.37], [0.56, 5.0, 17.37], [2.34, 5.02, 17.38], [0.59, 2.17, 17.4], [2.93, 3.57, 18.18], [0.0, 0.72, 18.2], [0.0, 3.59, 18.21], [2.9, 0.74, 18.21], [2.36, 0.74, 19.86], [0.58, 3.58, 19.85], [2.36, 3.58, 19.89], [0.6, 0.7, 19.93], [2.96, 5.02, 20.65], [4.67, 2.16, 20.68], [0.02, 5.01, 20.65], [2.92, 2.14, 20.75], [2.44, 2.1, 22.47], [0.65, 5.04, 22.28], [2.43, 5.06, 22.39], [0.68, 2.19, 22.53], [3.05, 3.57, 23.18], [4.59, 0.71, 22.95], [0.08, 3.69, 23.17], [2.99, 0.66, 23.19], [0.63, 10.8, 7.48], [2.22, 7.91, 7.71], [2.17, 10.78, 7.7], [0.6, 7.92, 7.5], [2.96, 9.35, 8.14], [0.02, 6.42, 8.12], [0.05, 9.42, 8.18], [2.93, 6.47, 8.27], [2.33, 6.45, 9.96], [0.56, 9.34, 9.91], [2.3, 9.34, 10.02], [0.61, 6.45, 9.99], [2.94, 10.77, 10.73], [0.01, 7.9, 10.73], [0.02, 10.76, 10.75], [2.91, 7.88, 10.75], [2.34, 7.89, 12.4], [0.56, 10.74, 12.4], [2.34, 10.76, 12.41], [0.59, 7.91, 12.43], [2.93, 9.31, 13.21], [0.0, 6.46, 13.23], [0.0, 9.33, 13.24], [2.9, 6.47, 13.24], [0.56, 9.34, 14.88], [2.34, 6.46, 14.88], [2.34, 9.33, 14.89], [0.59, 6.44, 14.91], [2.93, 10.78, 15.7], [0.0, 7.89, 15.72], [0.0, 10.76, 15.73], [2.9, 7.87, 15.73], [2.34, 7.89, 17.37], [0.56, 10.74, 17.37], [2.34, 10.76, 17.38], [0.59, 7.91, 17.4], [2.93, 9.31, 18.18], [0.0, 6.46, 18.2], [0.0, 9.33, 18.21], [2.9, 6.47, 18.21], [2.35, 6.46, 19.86], [0.56, 9.34, 19.86], [2.34, 9.32, 19.87], [0.6, 6.44, 19.87], [2.91, 10.77, 20.64], [4.65, 7.91, 20.66], [4.65, 10.74, 20.7], [2.89, 7.88, 20.68], [2.35, 7.9, 22.37], [0.53, 10.76, 22.4], [2.31, 10.79, 22.37], [0.6, 7.94, 22.42], [2.88, 9.36, 23.05], [4.6, 6.49, 22.79], [4.56, 9.33, 23.21], [3.02, 6.49, 23.08], [0.63, 16.54, 7.48], [2.22, 13.65, 7.71], [2.17, 16.52, 7.7], [0.6, 13.65, 7.5], [2.96, 15.09, 8.14], [0.02, 12.16, 8.12], [0.05, 15.16, 8.18], [2.93, 12.21, 8.27], [2.33, 12.19, 9.96], [0.56, 15.08, 9.91], [2.3, 15.08, 10.02], [0.61, 12.19, 9.99], [2.94, 16.51, 10.73], [0.01, 13.64, 10.73], [0.02, 16.5, 10.75], [2.91, 13.62, 10.75], [2.34, 13.63, 12.4], [0.56, 16.48, 12.4], [2.34, 16.5, 12.41], [0.59, 13.65, 12.43], [2.93, 15.05, 13.21], [0.0, 12.2, 13.23], [0.0, 15.06, 13.24], [2.9, 12.21, 13.24], [0.56, 15.08, 14.88], [2.34, 12.2, 14.88], [2.34, 15.07, 14.89], [0.59, 12.18, 14.91], [2.93, 16.52, 15.7], [0.0, 13.63, 15.72], [0.0, 16.5, 15.73], [2.9, 13.61, 15.73], [2.34, 13.63, 17.37], [0.56, 16.48, 17.37], [2.34, 16.5, 17.38], [0.59, 13.65, 17.4], [2.93, 15.05, 18.18], [0.0, 12.2, 18.2], [0.0, 15.06, 18.21], [2.9, 12.21, 18.21], [2.33, 12.2, 19.85], [0.57, 15.08, 19.85], [2.34, 15.05, 19.85], [0.57, 12.17, 19.89], [2.94, 16.51, 20.62], [4.63, 13.63, 20.66], [0.01, 16.48, 20.71], [2.87, 13.62, 20.68], [2.3, 13.6, 22.36], [0.58, 16.46, 22.4], [2.37, 16.52, 22.23], [0.54, 13.63, 22.34], [2.87, 15.1, 23.03], [4.46, 12.21, 22.86], [4.57, 14.99, 23.2], [2.88, 12.21, 23.13], [3.84, 5.21, 48.6], [1.51, 6.63, 48.2], [3.84, 8.98, 47.82], [1.51, 11.26, 47.63], [1.51, 4.02, 46.75], [1.5, 7.03, 45.33], [3.84, 8.47, 44.51], [1.5, 10.82, 44.23], [1.5, 4.53, 43.94], [3.84, 5.96, 43.14], [3.84, 8.89, 41.67], [1.5, 10.32, 40.86], [1.5, 4.05, 40.58], [3.84, 6.38, 40.29], [1.5, 7.8, 39.49], [1.5, 10.74, 38.02], [1.5, 3.55, 37.21], [3.84, 5.89, 36.93], [1.5, 8.22, 36.65], [3.84, 9.64, 35.84], [1.5, 3.97, 34.37], [3.84, 5.39, 33.57], [1.5, 7.73, 33.28], [3.84, 10.06, 33.0], [3.84, 2.87, 32.19], [3.84, 5.81, 30.72], [1.5, 7.24, 29.92], [3.93, 9.67, 29.59], [3.69, 3.32, 29.39], [1.32, 4.61, 28.52], [1.67, 7.87, 27.15], [4.27, 9.16, 25.96], [3.34, 2.71, 25.83], [0.87, 5.03, 25.69], [3.22, 6.46, 25.05], [1.51, 13.82, 48.6], [3.84, 15.24, 48.2], [1.51, 0.37, 47.82], [3.84, 2.65, 47.63], [3.84, 12.63, 46.75], [3.84, 15.64, 45.33], [1.5, 17.08, 44.51], [3.84, 2.22, 44.23], [3.84, 13.14, 43.94], [1.5, 14.57, 43.14], [1.5, 0.29, 41.67], [3.84, 1.71, 40.86], [3.84, 12.65, 40.58], [1.5, 14.98, 40.29], [3.84, 16.41, 39.49], [3.84, 2.13, 38.02], [3.84, 12.16, 37.21], [1.5, 14.5, 36.93], [3.84, 16.83, 36.65], [1.5, 1.03, 35.84], [3.84, 12.58, 34.37], [1.5, 14.0, 33.57], [3.84, 16.34, 33.28], [1.5, 1.45, 33.0], [1.5, 11.48, 32.19], [1.5, 14.42, 30.72], [3.84, 15.84, 29.92], [1.42, 0.99, 29.74], [1.62, 11.96, 29.22], [3.99, 13.42, 28.46], [3.61, 16.44, 27.26], [1.17, 0.68, 26.57], [2.22, 11.73, 25.45], [0.15, 14.3, 25.72], [2.31, 16.37, 24.59]], "largest_force_eV_per_A": 0.055}, "notes_on_the_results": {"warnings": ["Alone, the slab of BeSiN₂ has states deep in its gap, as a face that isn't fully reconstructed does. Its bare levels, the dipole and the work may therefore be far from a real surface's, and so may the line-up where the crystals hardly bond.", "The joined cell has rearranged, moving an atom of Mg in SrMg₂Sb₂ by 1.5 Å, and another search could end elsewhere."]}, "run_times": ["structure search with the learned potential PET-MAD and D3 (238 atoms): 752 s on 16 vCPUs (AMD EPYC).", "r²SCAN+rVV10 potentials and edges of a bulk crystal in our DFT code, 2 runs (5 to 16 atoms): 6 s each on 16 vCPUs (AMD EPYC).", "HSE06 band edges of a bulk crystal in our DFT code, 2 runs (5 to 16 atoms): 7 to 12 s each on 16 vCPUs (AMD EPYC).", "r²SCAN+rVV10 relaxation of a slab in our DFT code, 3 runs (70 to 238 atoms): 233 to 2,495 s each on 16 vCPUs (Intel Xeon).", "r²SCAN+rVV10 single point of a slab in our DFT code, 3 runs (70 to 238 atoms): 90 to 920 s each on 16 vCPUs (Intel Xeon)."]}